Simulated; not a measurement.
{"material": "Fd-3m La₂Zr₂O₇(110) on I-42d CuAlSe₂(110)", "family": "junctions of semiconductors and insulators", "design": {"substrate": "CuAlSe2", "film": "La2Zr2O7", "fit": 1}, "method": "One abrupt interface between two stoichiometric slabs in vacuum, at 0 K, with the film strained to the substrate. Indices are on the axes of each space group's standard setting. Each crystal was relaxed beforehand in r²SCAN+rVV10 in VASP. The learned potential PET-MAD ranked its faces and endings, and with D3 chose the arrangement, and but for magnetic metals and some other magnets set the film's thinning and inner displacements and each slab's far face, which DFT holds as they are. r²SCAN+rVV10 in our DFT code (PAW, 480 eV, dipole correction) relaxed up to 6 Å on each side of the interface, and the same atoms of each slab alone, for up to three pairs of endings. The values are those of the pair with the highest work of separation less the cost of its two cuts, which is the potential's less what the bare slabs gain in DFT. Band edges are those of the unstrained bulk crystals in HSE06, plus any spin–orbit shift from r²SCAN in VASP, lined up by the atoms' potentials in each slab's middle, and followed to the interface along any field there.", "check_against_measurements": {"summary": "The valence offsets were compared with published measurements on 103 pairs, whatever face was measured, and the conduction offsets on 40, many of them derived from measured gaps. They were 0.91 and 0.93 eV off (root mean square). Half of the valence offsets were within 0.38 eV, but 19 missed by over 1 eV, and the worst by 3.9 eV. Sorted afterwards, those with a face that is said to be made neutral by a partly filled plane, or with a warning of a field, did no better than predicting no change, and those with a gap of over 6 eV were about 1.2 eV off. The work and the dipole are unchecked. About a fifth of the library was added after this comparison: most of its magnets, ordered alloys and semimetals, every crystal of over 24 atoms, and those with Pr, Nd or a noble gas.", "properties": {"valence offset": {"bar": "missed, with a mean error in a change of 0.92 eV, against a bar of 0.35 and 1.76 for predicting no change", "least_change_taken_as_resolved": "0.95 eV"}, "conduction offset": {"bar": "missed, with a mean error in a change of 0.70 eV, against a bar of 0.35 and 1.42 for predicting no change", "least_change_taken_as_resolved": "0.95 eV"}}}, "known_limit": "Our DFT code often warns that a k-mesh, which is shifted off Γ, lacks the crystal's symmetry. For 107 bulk crystals with that warning, the HSE06 gaps were within 0.1 eV of VASP's. Its effect on the slabs is untested.", "warnings": ["Nothing tests how far the two crystals would react in time, or whether this interface could be grown. Other faces, endings or oxygen contents can give very different values."], "caution": "Some of these results are doubtful; see the notes after them.", "substrate": {"formula": "CuAlSe2", "space_group": "I-42d", "lattice_lengths_A": [5.575, 5.575, 11.013], "face": "(110)", "cells_in_the_ending": 1, "outer_planes_before_relaxing": "CuAlSe₂, CuAlSe₂ at 2.0 Å", "on_the_relaxed_bare_face": "each element's outermost atom lies at a depth of 0.0 Å for Se, 1.0 Å for Cu and 1.1 Å for Al", "hse06_gap_eV": 2.31, "r2scan_rvv10_gap_without_spin_orbit_coupling_eV": 1.52, "spin_orbit_coupling_included": true, "bare_ionisation_energy_eV": 5.99, "bare_electron_affinity_eV": 3.68}, "film": {"formula": "La2Zr2O7", "space_group": "Fd-3m", "lattice_lengths_A": [10.784, 10.784, 10.784], "face": "(110)", "cells_in_the_ending": 1, "outer_planes_before_relaxing": "O₂, LaZr at 0.3 Å, O₂ at 0.7 Å, La₂Zr₂O₆ at 2.2 Å (the cut goes through a plane of O₄, and leaves it partly filled, with O₂)", "on_the_relaxed_bare_face": "each element's outermost atom lies at a depth of 0.0 Å for O, 0.2 Å for La and 0.3 Å for Zr", "note": "The lattice lengths are the unstrained crystal's, and the bare levels the strained film's.", "hse06_gap_eV": 5.55, "r2scan_rvv10_gap_without_spin_orbit_coupling_eV": 4.49, "spin_orbit_coupling_included": true, "bare_ionisation_energy_eV": 6.64, "bare_electron_affinity_eV": 1.09}, "fit": "1 cell of La₂Zr₂O₇(110) on 2 of CuAlSe₂(110), with [1-10] along [1-10], in 86.8 Å² and 206 atoms; the film is strained by +3.4% and +2.1% in the plane and −1.7% along its normal", "values": {"valence_offset_eV": -2.23, "conduction_offset_eV": 1.01, "work_of_separation_J_per_m2": 0.86, "shortest_distance_across_A": 1.74, "interface_dipole_eV": -1.59, "alignment": "straddling (type I), with the lower conduction edge in CuAlSe₂ and the higher valence edge in CuAlSe₂"}, "standard_errors": {}, "definitions": {"valence_offset_eV": "The film's valence edge less the substrate's.", "conduction_offset_eV": "The film's conduction edge less the substrate's.", "work_of_separation_J_per_m2": "The energy to part the interface into two relaxed slabs, with the film still strained.", "shortest_distance_across_A": "The shortest distance between an atom of the substrate and one of the film.", "interface_dipole_eV": "How far joining raises the film's levels against the substrate's, from where a common vacuum level puts them."}, "search": ["the learned potential PET-MAD, with D3's dispersion, relaxed 32 placings, and has a work of separation of 0.84 J/m² for this one", "CuAlSe₂ ends, before relaxing and in one cell of its face, in CuAlSe₂, CuAlSe₂ at 2.0 Å", "La₂Zr₂O₇ ends, before relaxing and in one cell of its face, in O₂, LaZr at 0.3 Å, O₂ at 0.7 Å, La₂Zr₂O₆ at 2.2 Å (the cut goes through a plane of O₄, and leaves it partly filled, with O₂)"], "other_endings": [], "bonding": "shortest distance across 1.74 Å (O–Al, the film's atom first); contacts within 1.17 times their covalent radii and 0.7 Å of both atoms' shortest: O–Al 1.2 per nm² at 1.74 Å, O–Cu 1.2 per nm² at 2.02 Å, Zr–Se 1.2 per nm² at 2.99 Å, La–Se 1.2 per nm² at 3.11 Å", "structure": {"cell_A": [[4.59, 6.411, 0.0], [-8.954, 6.411, 0.0], [0.0, 0.0, 57.6]], "symbols": "Se Cu Al Se Se Cu Al Se Se Cu Al Se Se Cu Al Se Se Cu Al Se Se Cu Al Se Se Cu Al Se Se Cu Al Se Se Cu Al Se Se Cu Al Se Se Cu Al Se Se Cu Al Se Se Cu Al Se Se Cu Al Se Se Cu Al Se Se Cu Al Se Se Cu Al Se Se Cu Al Se Se Cu Al Se Se Cu Al Se Se Cu Al Se Se Cu Al Se Se Cu Al Se Se Cu Al Se O O La Zr O O La La Zr Zr O O O O O O O O O O La La Zr Zr O O O O La La Zr Zr O O O O O O O O O O La La Zr Zr O O O O La La Zr Zr O O O O O O O O O O La La Zr Zr O O O O La La Zr Zr O O O O O O O O O O La La Zr Zr O O O O La La Zr Zr O O O O O O O O La Zr O O", "substrate_atoms": 96, "positions_from_the_learned_potential_A": [[-5.52, 8.85, 7.27], [-3.67, 9.81, 8.28], [-5.88, 6.84, 8.31], [-1.09, 5.7, 7.67], [2.34, 5.48, 9.6], [-6.41, 9.32, 9.41], [-2.23, 6.4, 9.62], [0.11, 2.39, 9.67], [-1.07, 5.61, 11.6], [-5.56, 6.39, 11.53], [-3.24, 9.63, 11.58], [-5.5, 8.81, 11.61], [0.03, 2.41, 13.55], [-2.18, 6.41, 13.56], [2.3, 3.21, 13.56], [2.32, 5.6, 13.57], [-5.54, 8.81, 15.53], [-3.27, 9.62, 15.53], [-5.57, 6.41, 15.53], [-1.06, 5.62, 15.54], [2.33, 5.62, 17.5], [2.3, 3.21, 17.5], [-2.18, 6.41, 17.5], [0.02, 2.4, 17.51], [-1.07, 5.6, 19.47], [-5.57, 6.41, 19.48], [-3.27, 9.62, 19.48], [-5.54, 8.82, 19.48], [0.03, 2.41, 21.44], [-2.18, 6.41, 21.45], [2.3, 3.21, 21.45], [2.32, 5.6, 21.46], [-5.54, 8.81, 23.41], [-3.27, 9.62, 23.42], [-5.57, 6.41, 23.42], [-1.06, 5.62, 23.43], [2.38, 5.62, 25.35], [2.28, 3.2, 25.55], [-2.16, 6.41, 25.41], [-0.0, 2.41, 25.37], [-1.11, 5.58, 27.41], [-5.25, 6.13, 27.61], [-3.22, 9.57, 27.36], [-5.41, 8.62, 27.33], [0.16, 2.44, 29.07], [4.31, 6.59, 28.52], [1.97, 3.72, 28.2], [2.48, 5.59, 29.46], [-3.34, 2.43, 7.27], [-1.49, 3.4, 8.28], [0.89, 6.84, 8.31], [-7.86, 5.7, 7.67], [-4.43, 5.48, 9.6], [0.36, 9.32, 9.41], [4.54, 6.4, 9.62], [-2.07, 8.8, 9.67], [-3.26, 12.02, 11.6], [1.21, 6.39, 11.53], [-1.06, 3.22, 11.58], [-3.32, 2.4, 11.61], [-2.15, 8.82, 13.55], [-0.0, 0.0, 13.56], [0.11, 9.62, 13.56], [-4.45, 5.6, 13.57], [1.23, 8.81, 15.53], [-1.09, 3.21, 15.53], [1.2, 6.41, 15.53], [-7.83, 5.62, 15.54], [-4.44, 5.62, 17.5], [-4.48, 3.21, 17.5], [-0.0, 0.0, 17.5], [-2.16, 8.81, 17.51], [-3.25, 12.01, 19.47], [1.2, 6.41, 19.48], [-1.09, 3.21, 19.48], [-3.35, 2.41, 19.48], [-2.15, 8.82, 21.44], [-0.0, 0.0, 21.45], [-4.48, 3.21, 21.45], [-4.45, 5.6, 21.46], [1.23, 8.81, 23.41], [-1.09, 3.21, 23.42], [1.2, 6.41, 23.42], [-7.83, 5.62, 23.43], [-4.41, 5.59, 25.39], [-4.43, 3.17, 25.44], [-8.89, 6.42, 25.4], [-2.13, 8.79, 25.37], [-7.63, 5.56, 27.22], [1.27, 6.16, 27.45], [-1.28, 3.18, 27.28], [1.12, 8.69, 27.43], [-2.33, 8.87, 29.39], [-2.24, 6.42, 29.4], [-0.05, 9.61, 29.42], [-4.45, 5.52, 29.74], [-1.38, 6.18, 50.28], [0.44, 9.01, 50.33], [-1.31, 3.83, 50.07], [0.54, 7.05, 49.99], [2.63, 7.32, 49.75], [0.87, 4.81, 49.76], [-4.98, 3.68, 48.36], [-2.75, 6.9, 48.27], [-0.77, 0.57, 48.16], [1.67, 3.89, 48.13], [-2.58, 4.41, 48.3], [-2.53, 9.2, 48.15], [3.44, 4.94, 48.12], [-0.05, 2.6, 48.36], [-0.05, 7.42, 48.17], [-5.09, 6.19, 48.28], [2.7, 7.5, 46.63], [-8.12, 6.42, 46.91], [-6.28, 8.97, 46.9], [0.79, 4.81, 46.63], [-3.8, 10.17, 46.58], [-1.73, 3.75, 46.3], [0.58, 6.97, 46.28], [-6.03, 6.84, 46.55], [-1.38, 6.37, 46.05], [-4.05, 7.4, 46.04], [-5.93, 4.81, 46.02], [0.52, 9.03, 46.05], [1.76, 3.7, 44.52], [-0.54, 0.5, 44.52], [-2.72, 6.91, 44.52], [-5.01, 3.71, 44.52], [-4.95, 10.93, 44.52], [-0.48, 2.89, 44.52], [-3.16, 4.81, 44.51], [-2.28, 9.02, 44.52], [-6.84, 7.42, 44.52], [1.4, 6.4, 44.52], [-4.05, 7.42, 42.96], [-1.39, 6.4, 42.97], [0.5, 9.02, 42.96], [-5.94, 4.8, 42.96], [-1.63, 3.71, 42.64], [-3.81, 10.12, 42.64], [-6.11, 6.91, 42.64], [0.67, 6.91, 42.64], [-8.16, 6.39, 42.32], [2.72, 7.43, 42.32], [0.84, 4.8, 42.32], [-6.27, 9.02, 42.32], [-5.01, 3.7, 40.77], [-2.72, 6.91, 40.77], [-0.54, 0.5, 40.77], [1.76, 3.71, 40.77], [-2.77, 4.52, 40.77], [-2.66, 9.3, 40.77], [-5.34, 11.22, 40.77], [-0.1, 2.61, 40.77], [-0.06, 7.42, 40.77], [-5.38, 6.4, 40.77], [2.73, 7.42, 39.22], [-8.16, 6.4, 39.22], [-6.27, 9.02, 39.22], [0.84, 4.8, 39.22], [-3.81, 10.12, 38.89], [-1.63, 3.71, 38.89], [0.67, 6.91, 38.89], [-6.1, 6.91, 38.89], [-1.39, 6.39, 38.57], [-4.05, 7.43, 38.58], [-5.94, 4.8, 38.57], [0.5, 9.02, 38.57], [1.76, 3.7, 37.02], [-0.54, 0.5, 37.02], [-2.72, 6.91, 37.02], [-5.01, 3.71, 37.02], [-4.95, 10.93, 37.02], [-0.48, 2.89, 37.02], [-3.16, 4.81, 37.02], [-2.28, 9.02, 37.02], [-6.84, 7.42, 37.02], [1.4, 6.4, 37.02], [-4.06, 7.43, 35.52], [-1.4, 6.39, 35.45], [0.5, 9.03, 35.47], [-5.91, 4.78, 35.47], [-1.73, 3.76, 35.21], [-3.82, 10.09, 35.0], [-6.03, 6.85, 35.04], [0.57, 6.99, 35.23], [-8.1, 6.41, 34.68], [2.71, 7.5, 34.95], [0.77, 4.79, 34.94], [-6.26, 8.97, 34.7], [-5.05, 3.83, 33.23], [-2.76, 6.89, 33.15], [-0.74, 0.55, 33.44], [1.67, 3.86, 33.48], [-2.68, 4.4, 33.23], [-2.51, 9.19, 33.4], [3.43, 4.93, 33.44], [-0.05, 2.58, 33.28], [0.06, 7.4, 33.28], [-5.1, 6.21, 33.31], [2.66, 7.45, 31.91], [0.82, 4.77, 31.9], [-1.35, 3.67, 31.48], [0.65, 6.84, 31.49], [-1.31, 6.18, 31.21], [0.56, 8.84, 30.84]], "relaxed_positions_A": [[-5.52, 8.85, 7.27], [-3.67, 9.81, 8.28], [-5.88, 6.84, 8.31], [-1.09, 5.7, 7.67], [2.34, 5.48, 9.6], [-6.41, 9.32, 9.41], [-2.23, 6.4, 9.62], [0.11, 2.39, 9.67], [-1.07, 5.61, 11.6], [-5.56, 6.39, 11.53], [-3.24, 9.63, 11.58], [-5.5, 8.81, 11.61], [0.03, 2.41, 13.55], [-2.18, 6.41, 13.56], [2.3, 3.21, 13.56], [2.32, 5.6, 13.57], [-5.54, 8.81, 15.53], [-3.27, 9.62, 15.53], [-5.57, 6.41, 15.53], [-1.06, 5.62, 15.54], [2.33, 5.62, 17.5], [2.3, 3.21, 17.5], [-2.18, 6.41, 17.5], [0.02, 2.4, 17.51], [-1.07, 5.6, 19.47], [-5.57, 6.41, 19.48], [-3.27, 9.62, 19.48], [-5.54, 8.82, 19.48], [0.03, 2.41, 21.44], [-2.18, 6.41, 21.45], [2.3, 3.21, 21.45], [2.32, 5.6, 21.46], [-5.54, 8.81, 23.41], [-3.27, 9.62, 23.42], [-5.57, 6.41, 23.42], [-1.06, 5.62, 23.43], [2.37, 5.61, 25.36], [2.29, 3.18, 25.5], [-2.16, 6.41, 25.41], [-0.01, 2.41, 25.38], [-1.11, 5.57, 27.42], [-5.28, 6.16, 27.59], [-3.22, 9.57, 27.37], [-5.43, 8.64, 27.32], [0.16, 2.44, 29.1], [4.32, 6.58, 28.58], [1.97, 3.74, 28.2], [2.43, 5.63, 29.46], [-3.34, 2.43, 7.27], [-1.49, 3.4, 8.28], [0.89, 6.84, 8.31], [-7.86, 5.7, 7.67], [-4.43, 5.48, 9.6], [0.36, 9.32, 9.41], [4.54, 6.4, 9.62], [-2.07, 8.8, 9.67], [-3.26, 12.02, 11.6], [1.21, 6.39, 11.53], [-1.06, 3.22, 11.58], [-3.32, 2.4, 11.61], [-2.15, 8.82, 13.55], [0.0, 0.0, 13.56], [0.11, 9.62, 13.56], [-4.45, 5.6, 13.57], [1.23, 8.81, 15.53], [-1.09, 3.21, 15.53], [1.2, 6.41, 15.53], [-7.83, 5.62, 15.54], [-4.44, 5.62, 17.5], [-4.48, 3.21, 17.5], [0.0, 0.0, 17.5], [-2.16, 8.81, 17.51], [-3.25, 12.01, 19.47], [1.2, 6.41, 19.48], [-1.09, 3.21, 19.48], [-3.35, 2.41, 19.48], [-2.15, 8.82, 21.44], [0.0, 0.0, 21.45], [-4.48, 3.21, 21.45], [-4.45, 5.6, 21.46], [1.23, 8.81, 23.41], [-1.09, 3.21, 23.42], [1.2, 6.41, 23.42], [-7.83, 5.62, 23.43], [-4.41, 5.59, 25.39], [-4.44, 3.18, 25.44], [-8.9, 6.41, 25.4], [-2.12, 8.8, 25.37], [-7.64, 5.56, 27.24], [1.26, 6.21, 27.44], [-1.27, 3.17, 27.3], [1.12, 8.71, 27.45], [-2.33, 8.86, 29.4], [-2.22, 6.4, 29.44], [-0.06, 9.65, 29.45], [-4.47, 5.56, 29.72], [-1.38, 6.18, 50.3], [0.43, 9.02, 50.35], [-1.32, 3.84, 50.09], [0.53, 7.05, 50.01], [2.62, 7.32, 49.77], [0.87, 4.81, 49.78], [-4.99, 3.69, 48.37], [-2.76, 6.9, 48.29], [-0.77, 0.57, 48.18], [1.67, 3.89, 48.14], [-2.58, 4.41, 48.32], [-2.53, 9.2, 48.17], [3.43, 4.95, 48.13], [-0.06, 2.6, 48.38], [-0.06, 7.43, 48.19], [-5.1, 6.19, 48.3], [2.69, 7.51, 46.65], [-8.12, 6.43, 46.93], [-6.29, 8.97, 46.91], [0.78, 4.81, 46.65], [-3.81, 10.17, 46.6], [-1.74, 3.75, 46.32], [0.57, 6.98, 46.3], [-6.03, 6.84, 46.57], [-1.39, 6.37, 46.06], [-4.06, 7.4, 46.06], [-5.94, 4.81, 46.04], [0.52, 9.03, 46.07], [1.75, 3.71, 44.54], [-0.54, 0.5, 44.53], [-2.72, 6.91, 44.53], [-5.02, 3.71, 44.53], [-4.96, 10.94, 44.53], [-0.49, 2.89, 44.54], [-3.16, 4.81, 44.53], [-2.28, 9.02, 44.54], [-6.84, 7.43, 44.54], [1.39, 6.4, 44.53], [-4.05, 7.43, 42.98], [-1.39, 6.4, 42.98], [0.5, 9.03, 42.98], [-5.94, 4.8, 42.98], [-1.63, 3.71, 42.66], [-3.82, 10.12, 42.66], [-6.11, 6.91, 42.66], [0.66, 6.91, 42.66], [-8.17, 6.4, 42.34], [2.72, 7.43, 42.34], [0.83, 4.8, 42.34], [-6.28, 9.03, 42.34], [-5.02, 3.71, 40.79], [-2.72, 6.91, 40.79], [-0.54, 0.5, 40.79], [1.75, 3.71, 40.79], [-2.78, 4.53, 40.79], [-2.67, 9.3, 40.79], [-5.35, 11.22, 40.78], [-0.1, 2.61, 40.79], [-0.07, 7.43, 40.79], [-5.38, 6.4, 40.79], [2.72, 7.43, 39.23], [-8.16, 6.4, 39.24], [-6.28, 9.03, 39.23], [0.83, 4.8, 39.23], [-3.82, 10.12, 38.91], [-1.63, 3.71, 38.91], [0.66, 6.91, 38.91], [-6.11, 6.91, 38.91], [-1.39, 6.4, 38.59], [-4.05, 7.43, 38.59], [-5.94, 4.8, 38.59], [0.5, 9.03, 38.59], [1.75, 3.71, 37.04], [-0.54, 0.5, 37.04], [-2.72, 6.91, 37.04], [-5.02, 3.71, 37.04], [-4.96, 10.94, 37.04], [-0.49, 2.89, 37.04], [-3.16, 4.81, 37.04], [-2.28, 9.02, 37.04], [-6.84, 7.43, 37.04], [1.39, 6.4, 37.04], [-4.06, 7.44, 35.53], [-1.4, 6.4, 35.46], [0.48, 9.04, 35.49], [-5.94, 4.78, 35.49], [-1.72, 3.75, 35.22], [-3.83, 10.1, 35.02], [-6.04, 6.86, 35.05], [0.57, 6.98, 35.24], [-8.11, 6.41, 34.7], [2.7, 7.51, 34.96], [0.77, 4.8, 34.95], [-6.27, 8.97, 34.72], [-5.06, 3.8, 33.28], [-2.78, 6.9, 33.2], [-0.74, 0.56, 33.45], [1.67, 3.86, 33.48], [-2.69, 4.41, 33.25], [-2.53, 9.19, 33.41], [3.42, 4.94, 33.48], [-0.07, 2.6, 33.28], [0.03, 7.44, 33.3], [-5.11, 6.2, 33.33], [2.63, 7.44, 31.93], [0.81, 4.8, 31.91], [-1.37, 3.7, 31.49], [0.63, 6.87, 31.51], [-1.34, 6.18, 31.25], [0.57, 8.89, 30.88]], "largest_force_eV_per_A": 0.05}, "notes_on_the_results": {"warnings": ["In the slab of La₂Zr₂O₇, the elements' potentials have shifted from the bulk's by amounts that differ by 0.36 eV, and their mean places its edges.", "La₂Zr₂O₇'s bare levels, and so the dipole, are those of its partly filled plane, and may be far from a real surface's. So may the line-up, where the crystals hardly bond.", "The joined cell has rearranged, moving an atom of Al in CuAlSe₂ by 1.3 Å, and another search could end elsewhere."]}, "run_times": ["structure search with the learned potential PET-MAD and D3 (206 atoms): 453 s on 16 vCPUs (AMD EPYC).", "r²SCAN+rVV10 potentials and edges of a bulk crystal in our DFT code, 2 runs (8 to 22 atoms): 7 to 9 s each on 16 vCPUs (AMD EPYC).", "HSE06 band edges of a bulk crystal in our DFT code (8 atoms): 10 s on 16 vCPUs (AMD EPYC).", "HSE06 band edges of a bulk crystal in our DFT code (22 atoms): 13 s on 60 vCPUs (AMD EPYC).", "r²SCAN+rVV10 relaxation of a slab in our DFT code, 3 runs (96 to 206 atoms): 67 to 929 s each on 16 vCPUs (AMD EPYC).", "r²SCAN+rVV10 single point of a slab in our DFT code, 3 runs (96 to 206 atoms): 58 to 513 s each on 16 vCPUs (AMD EPYC)."]}